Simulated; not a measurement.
{"title": "Cl dissolved in hexagonal MoC, between its sites and at its vacancies", "series": ["Cl in conducting carbides, at vacancies", "Cl in conducting carbides, between the sites", "Light impurities in hexagonal MoC, at C vacancies", "Light impurities in hexagonal MoC, at Mo vacancies", "Light impurities in hexagonal MoC, between the sites"], "method": "Plane-wave PAW DFT in VASP 6.6.1, in a neutral periodic cell of the ideal crystal, of fixed size, with no spin–orbit coupling. The supercells have no spin, though PBEsol tested the guest's main structures for a moment. The learned potentials PET-OMat-S 1.0 and PET-MAD-S 1.6 proposed structures and shaped the optimiser's steps, and give none of the values. r²SCAN relaxed them with quicker settings: a coarse 2×2×2 k-mesh, a smearing of 0.2 eV, a cutoff of 400 eV, and softer PAW datasets, some with fewer semicore shells. Those also gave the guest's force constants, by central differences with the host held still. Its final energies are single points at 500 eV, with the recommended or harder datasets, on a 5×5×5 mesh in the coarse mesh's density (Harris's energy), extrapolated from a smearing of 0.1 eV to none. For those each structure was given any symmetry that it had within 0.1 Å, and stretched to those datasets' lattice, which was relaxed at 800 eV. r²SCAN+rVV10, PBEsol and RPBE gave single points at those structures on the coarse mesh, stretched to each one's own lattice (for r²SCAN+rVV10 only to first order, by the pressure), and take r²SCAN's correction for the mesh and its force constants. Each relaxed its own gases and elements.", "search": "Each potential relaxed the guest from starts all over the crystal and within 2.8 Å of each vacancy, and shook the lowest forms. Forms with a neighbour of another element in the vacancy, and the guest at that neighbour's site, were also sought. r²SCAN screened the unlike low ones by single points, and relaxed the likeliest. A lower form can be missed, and the guest meets no other defect or guest. Twenty random cases were searched again, harder and from another seed but with the same potentials. They gave no lower interstitial, and one trap that was 0.04 eV lower. ", "definitions": "A solution energy is that of putting one guest atom in the crystal, in the lowest form found, and is positive where that costs energy. It's static unless it has the zero-point energies, of the guest and the gas alone. At a vacancy the guest may take the empty site or lie beside it, and the removed atom joins its own pure element (diamond; body-centred cubic Mo), so those energies are lower in a crystal that is poor in that element, and the sites are not for one equilibrium. A binding energy is that gained when an interstitial guest meets a vacancy that is already there. A solubility is the guests per host atom in equilibrium with 1 bar of each named gas, for an ideal gas and guests that don't meet. Above about −2 it only says how far the guest's activity must fall for the solution to be dilute, and any compound that the guest forms with the host would cap it. Values at a temperature count the guest's own harmonic vibrations and its equivalent places, but not the host's vibrations, expansion, melting or changes of phase, which can be worth a decade or two. A relaxation volume is the defect's swelling of the crystal at a fixed shape: the rise in the cell's pressure times its volume, over the bulk modulus for an even scaling of the perfect crystal. A free crystal's can differ much where the crystal is anisotropic or its atoms shift under pressure, and a small one even in sign. The strain energy is roughly what the even swelling would release, and hasn't been taken off.", "known_errors": "We found no sound measurement for this sort of guest and host, so these values are unchecked. In tests, a still finer mesh moved solution and binding energies by up to 0.07 eV (6%) in eight cases, harder datasets at 600 eV by up to 0.04 eV (1%) in six, and a self-consistent density moved five solution energies by up to 0.03 eV (1%). Seventeen metals' vacancies were within 3% of a second program's. The fine mesh's own correction can be 0.6 eV (20 to 60%), so the other methods, which borrow it, aren't wholly independent. The cell's size wasn't tested. Relaxation volumes come from the coarse mesh, and were up to 12% off for five interstitials, and probably about 20% for copper's vacancy, though one doubtful test gave 50%.", "doubts": ["Some of these results are doubtful; see the notes after them."], "host": {"name": "hexagonal MoC", "structure": "WC type", "space_group": "P-6m2 (187)", "r²SCAN lattice constants, Å": [2.914, 2.914, 2.819], "r²SCAN bulk modulus, under a uniform stretch with no relaxation, GPa": 364, "supercell": "128 sites, about 11 Å or more from their images", "formation energy, eV per atom": {"r²SCAN": -0.2, "r²SCAN+rVV10": -0.21, "PBEsol": -0.22, "RPBE": -0.18}, "r²SCAN mean Bader charges, e": {"Mo": 1.29, "C": -1.29}}, "forms": {"as an interstitial": {"solution energy, eV": {"from Cl₂ gas": {"static": {"r²SCAN": 6.1, "r²SCAN+rVV10": 5.9, "PBEsol": 5.56, "RPBE": 6.48}, "with zero-point energies": {"r²SCAN": 6.16, "r²SCAN+rVV10": 5.96, "PBEsol": 5.62, "RPBE": 6.54}}, "from HCl, leaving H₂": {"static": {"r²SCAN": 7.07, "r²SCAN+rVV10": 6.87, "PBEsol": 6.5, "RPBE": 7.39}, "with zero-point energies": {"r²SCAN": 7.1, "r²SCAN+rVV10": 6.9, "PBEsol": 6.53, "RPBE": 7.42}}}, "agreement": "r²SCAN, r²SCAN+rVV10, PBEsol and RPBE put the static solution energy from Cl₂ gas from 5.56 to 6.48 eV, a spread of 15% of r²SCAN's value.", "log₁₀ of the solubility in this form": {"under Cl₂": {"100 °C": {"r²SCAN": -87.9, "r²SCAN+rVV10": -85.2, "PBEsol": -80.6, "RPBE": -93.1}, "400 °C": {"r²SCAN": -50.9, "r²SCAN+rVV10": -49.4, "PBEsol": -46.8, "RPBE": -53.7}, "800 °C": {"r²SCAN": -33.6, "r²SCAN+rVV10": -32.6, "PBEsol": -31.0, "RPBE": -35.4}}, "under HCl and H₂": {"100 °C": {"r²SCAN": -101.2, "r²SCAN+rVV10": -98.4, "PBEsol": -93.4, "RPBE": -105.5}, "400 °C": {"r²SCAN": -58.4, "r²SCAN+rVV10": -56.9, "PBEsol": -54.1, "RPBE": -60.8}, "800 °C": {"r²SCAN": -38.5, "r²SCAN+rVV10": -37.5, "PBEsol": -35.7, "RPBE": -40.0}}}, "r²SCAN's lowest form": {"form": "The guest is on a site of C, 0.02 Å from its centre. An atom of C (3.4 Å from the guest) lies off the sites, or shares one.", "guest's nearest atoms' distances, Å": {"Mo": [2.3, 2.3, 2.3, 2.3, 2.32, 2.32], "C": [2.83, 2.83, 2.91, 2.91, 2.93, 2.93, 2.95, 2.95]}, "guest's Bader charge, e": -0.8, "guest's Bader volume, Å³": 12.2, "quanta of the guest's vibrations, meV": [52, 52, 54], "relaxation volume, Å³": 12.3, "strain energy of the fixed cell, eV": 0.13, "atoms around the guest (x y z from it, Å)": "Mo 0.02 -1.76 1.47; Mo 0.02 -1.76 -1.47; Mo -1.51 0.90 1.47; Mo -1.51 0.90 -1.47; Mo 1.50 0.87 1.54; Mo 1.50 0.87 -1.54; C 0.01 0.01 2.83; C 0.01 0.01 -2.83; C -2.91 0.03 0.00; C -1.43 -2.54 0.00; C 1.48 -2.53 0.00; C -1.45 2.55 0.00; C 2.95 0.10 0.00; C 1.56 2.50 0.00; C 2.97 1.71 0.00"}, "other low forms": [{"static energy over that form, eV": {"r²SCAN": 0.11, "r²SCAN+rVV10": 0.11, "PBEsol": 0.1, "RPBE": 0.11}, "in r²SCAN": {"form": "The guest is on a site of C, 0.04 Å from its centre. An atom of C (3.3 Å from the guest) lies off the sites, or shares one.", "guest's nearest atoms' distances, Å": {"Mo": [2.28, 2.29, 2.29, 2.3, 2.33, 2.33], "C": [2.79, 2.85, 2.92, 2.92, 2.94, 2.94, 2.95, 2.95]}, "guest's Bader charge, e": -0.8, "guest's Bader volume, Å³": 12.2, "quanta of the guest's vibrations, meV": [51, 52, 54], "relaxation volume, Å³": 12.2, "strain energy of the fixed cell, eV": 0.13, "atoms around the guest (x y z from it, Å)": "Mo 1.53 0.88 -1.44; Mo -1.55 0.88 -1.45; Mo -0.01 -1.78 -1.45; Mo 1.52 0.88 1.49; Mo -1.55 0.95 1.45; Mo 0.04 -1.82 1.45; C -0.01 -0.01 -2.79; C -0.07 -0.04 2.85; C 1.47 2.53 0.03; C 2.92 0.01 0.03; C 1.46 -2.56 0.03; C -1.49 2.54 0.03; C -1.46 -2.56 0.02; C -2.95 0.02 0.02; C -1.48 -0.85 2.86"}}]}, "at the C vacancy": {"lone vacancy's formation energy, eV": {"r²SCAN": 2.05, "r²SCAN+rVV10": 2.13, "PBEsol": 2.08, "RPBE": 1.83}, "solution energy, with the making of the vacancy, eV": {"from Cl₂ gas": {"static": {"r²SCAN": 2.19, "r²SCAN+rVV10": 2.01, "PBEsol": 1.96, "RPBE": 2.74}, "with zero-point energies": {"r²SCAN": 2.25, "r²SCAN+rVV10": 2.07, "PBEsol": 2.02, "RPBE": 2.8}}, "from HCl, leaving H₂": {"static": {"r²SCAN": 3.17, "r²SCAN+rVV10": 2.98, "PBEsol": 2.9, "RPBE": 3.65}, "with zero-point energies": {"r²SCAN": 3.2, "r²SCAN+rVV10": 3.01, "PBEsol": 2.93, "RPBE": 3.68}}}, "binding energy, eV": {"static": {"r²SCAN": 5.95, "r²SCAN+rVV10": 6.02, "PBEsol": 5.68, "RPBE": 5.57}, "with zero-point energies": {"r²SCAN": 5.95, "r²SCAN+rVV10": 6.02, "PBEsol": 5.68, "RPBE": 5.57}}, "agreement": "r²SCAN, r²SCAN+rVV10, PBEsol and RPBE put the static binding energy from 5.57 to 6.02 eV, a spread of 8% of r²SCAN's value.", "log₁₀ of the vacancies per host atom that would trap half of the guests": {"100 °C": {"r²SCAN": -80.2, "r²SCAN+rVV10": -81.1, "PBEsol": -76.6, "RPBE": -75.1}, "400 °C": {"r²SCAN": -44.3, "r²SCAN+rVV10": -44.8, "PBEsol": -42.3, "RPBE": -41.4}, "800 °C": {"r²SCAN": -27.6, "r²SCAN+rVV10": -27.9, "PBEsol": -26.3, "RPBE": -25.8}}, "in r²SCAN": {"form": "The guest is on a site of C, 0.0 Å from its centre.", "guest's nearest atoms' distances, Å": {"Mo": [2.3, 2.3, 2.3, 2.3, 2.3, 2.3], "C": [2.82, 2.82, 2.93, 2.93, 2.93, 2.93, 2.93, 2.93]}, "guest's Bader charge, e": -0.8, "guest's Bader volume, Å³": 12.2, "quanta of the guest's vibrations, meV": [52, 52, 54], "relaxation volume, Å³": 7.7, "strain energy of the fixed cell, eV": 0.05, "atoms around the guest (x y z from it, Å)": "Mo 1.53 0.89 1.47; Mo 1.53 0.89 -1.47; Mo -1.53 0.89 1.47; Mo -1.53 0.89 -1.47; Mo 0.00 -1.77 1.47; Mo 0.00 -1.77 -1.47; C 0.00 0.00 -2.82; C 0.00 0.00 2.82; C 1.45 -2.55 0.00; C -1.48 2.53 0.00; C -1.45 -2.55 0.00; C -2.93 0.02 0.00; C 1.48 2.53 0.00; C 2.93 0.02 0.00"}}, "at the Mo vacancy": {"lone vacancy's formation energy, eV": {"r²SCAN": 5.93, "r²SCAN+rVV10": 6.14, "PBEsol": 6.24, "RPBE": 5.55}, "solution energy, with the making of the vacancy, eV": {"from Cl₂ gas": {"static": {"r²SCAN": 6.8, "r²SCAN+rVV10": 6.75, "PBEsol": 6.79, "RPBE": 7.05}, "with zero-point energies": {"r²SCAN": 6.84, "r²SCAN+rVV10": 6.8, "PBEsol": 6.84, "RPBE": 7.1}}, "from HCl, leaving H₂": {"static": {"r²SCAN": 7.77, "r²SCAN+rVV10": 7.72, "PBEsol": 7.72, "RPBE": 7.96}, "with zero-point energies": {"r²SCAN": 7.79, "r²SCAN+rVV10": 7.73, "PBEsol": 7.74, "RPBE": 7.98}}}, "binding energy, eV": {"static": {"r²SCAN": 5.24, "r²SCAN+rVV10": 5.3, "PBEsol": 5.01, "RPBE": 4.97}, "with zero-point energies": {"r²SCAN": 5.25, "r²SCAN+rVV10": 5.31, "PBEsol": 5.03, "RPBE": 4.99}}, "agreement": "r²SCAN, r²SCAN+rVV10, PBEsol and RPBE put the static binding energy from 4.97 to 5.30 eV, a spread of 6% of r²SCAN's value.", "log₁₀ of the vacancies per host atom that would trap half of the guests": {"100 °C": {"r²SCAN": -71.6, "r²SCAN+rVV10": -72.4, "PBEsol": -68.6, "RPBE": -68.1}, "400 °C": {"r²SCAN": -40.0, "r²SCAN+rVV10": -40.4, "PBEsol": -38.3, "RPBE": -38.0}, "800 °C": {"r²SCAN": -25.3, "r²SCAN+rVV10": -25.5, "PBEsol": -24.2, "RPBE": -24.0}}, "in r²SCAN": {"form": "The guest is on a site of C, 0.3 Å from its centre. Site with no atom of its own within 0.7 Å: Mo (1.9 Å from the guest). An atom of C (3.4 Å from the guest) lies off the sites, or shares one.", "guest's nearest atoms' distances, Å": {"Mo": [2.27, 2.31, 2.31, 2.46, 2.46], "C": [2.79, 2.82, 2.82, 2.94, 2.94]}, "guest's Bader charge, e": -0.68, "guest's Bader volume, Å³": 14.2, "quanta of the guest's vibrations, meV": [31, 44, 58], "relaxation volume, Å³": 6.6, "strain energy of the fixed cell, eV": 0.04, "atoms around the guest (x y z from it, Å)": "Mo 1.36 0.78 -1.63; Mo -0.22 -1.89 1.31; Mo -1.74 0.75 1.31; Mo -0.21 -1.84 -1.61; Mo -1.70 0.74 -1.61; C -0.33 -0.19 2.77; C 2.80 -0.15 -0.30; C 1.28 2.50 -0.30; C 1.25 -2.65 -0.17; C -1.67 2.41 -0.17; C -0.21 -0.12 -2.97; C -3.12 -0.11 -0.17; C -1.66 -2.65 -0.17; C 2.18 1.26 2.23; Mo 2.69 -1.79 1.20; Mo -0.20 3.22 1.20"}}}, "notes_on_the_results": {"doubts": ["In the lowest interstitial at least one of the host's atoms has left its own site, which may take a high barrier. The values assume that such an atom stays near, though it may go off altogether and leave the guest with a vacancy. By the quicker settings, the guest in the undisturbed crystal lies about 5.3 eV higher, and would have a higher solution energy, a stronger binding to vacancies and perhaps a lower barrier, by up to that much."]}, "run_times": ["a perfect crystal, relaxed in r²SCAN in VASP, 4 runs (1 to 2 atoms): 68 to 170 s each on 32 vCPUs (AMD EPYC).", "a perfect crystal, relaxed in PBEsol in VASP, 3 runs (1 to 2 atoms): 40 to 88 s each on 32 vCPUs (AMD EPYC).", "a perfect crystal, relaxed in RPBE in VASP, 3 runs (1 to 2 atoms): 35 to 315 s each on 32 vCPUs (AMD EPYC, Intel Xeon).", "a perfect crystal, relaxed in r²SCAN+rVV10 in VASP, 3 runs (1 to 2 atoms): 50 to 160 s each on 32 vCPUs (AMD EPYC).", "a reference gas, relaxed in r²SCAN in VASP, with its vibrations, 3 runs (2 atoms): 197 to 272 s each on 16 vCPUs (AMD EPYC).", "a reference gas, relaxed in PBEsol in VASP, with its vibrations, 3 runs (2 atoms): 118 to 195 s each on 16 vCPUs (AMD EPYC).", "a reference gas, relaxed in RPBE in VASP, with its vibrations, 3 runs (2 atoms): 90 to 118 s each on 16 vCPUs (AMD EPYC).", "a reference gas, relaxed in r²SCAN+rVV10 in VASP, with its vibrations, 3 runs (2 atoms): 550 to 918 s each on 16 vCPUs (AMD EPYC).", "single points in r²SCAN and r²SCAN+rVV10 in VASP, with Bader charges by critic2, and r²SCAN's levels on the fine mesh, 8 runs (127 to 129 atoms): 2,809 to 13,861 s each on 32 vCPUs (AMD EPYC, Intel Xeon).", "a PBEsol single point in VASP, on the coarse mesh, 8 runs (127 to 129 atoms): 630 to 1,172 s each on 16 vCPUs (AMD EPYC, Intel Xeon).", "a RPBE single point in VASP, on the coarse mesh, 8 runs (127 to 129 atoms): 1,017 to 1,314 s each on 16 vCPUs (AMD EPYC, Intel Xeon).", "a search for forms and paths with the learned potential PET-OMat-S 1.0, which only proposes structures (129 atoms): 4,888 s on 8 vCPUs (AMD EPYC).", "a search for forms and paths with the learned potential PET-MAD-S 1.6, which only proposes structures (129 atoms): 6,184 s on 8 vCPUs (Intel Xeon).", "the choice of the next runs, with any further paths from the learned potential PET-OMat-S 1.0, 14 runs: 4 to 259 s each on 4 vCPUs (AMD EPYC, Intel Xeon).", "a r²SCAN single point in VASP, to screen a proposed structure, 104 runs (127 to 129 atoms): 561 to 2,572 s each on 16 vCPUs (AMD EPYC, Intel Xeon).", "a r²SCAN relaxation in VASP, with the guest's force constants, 11 runs (128 to 129 atoms): 1,643 to 9,733 s each on 32 vCPUs (AMD EPYC, Intel Xeon).", "a r²SCAN search for a saddle in VASP, with the guest's force constants and a descent to its ends, 10 runs (129 atoms): 1,185 to 6,343 s each on 32 vCPUs (AMD EPYC, Intel Xeon).", "a r²SCAN search for a saddle in VASP, from an elastic band, with the guest's force constants and a descent to its ends, 3 runs (129 atoms): 7,997 to 19,720 s each on 32 vCPUs (AMD EPYC).", "PBEsol single points in VASP, with and without spin, 4 runs (128 to 129 atoms): 1,764 to 2,519 s each on 16 vCPUs (AMD EPYC, Intel Xeon).", "a search for single sites' forms with the learned potential PET-MAD-S 1.6, which only proposes structures, 2 runs (127 atoms): 407 to 452 s each on 4 vCPUs (Intel Xeon).", "a search for single sites' forms with the learned potential PET-OMat-S 1.0, which only proposes structures, 2 runs (127 atoms): 267 to 269 s each on 4 vCPUs (Intel Xeon).", "a r²SCAN relaxation in VASP, 2 runs (127 atoms): 881 to 1,497 s each on 32 vCPUs (AMD EPYC).", "a search for the guest's forms at a vacancy with the learned potential PET-OMat-S 1.0, which only proposes structures, 4 runs (128 atoms): 91 to 248 s each on 8 vCPUs (AMD EPYC, Intel Xeon).", "a search for the guest's forms at a vacancy with the learned potential PET-MAD-S 1.6, which only proposes structures, 2 runs (128 atoms): 270 to 333 s each on 8 vCPUs (AMD EPYC)."]}